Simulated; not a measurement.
{"formula": "SrGaSbO", "space_group": "P6_3mc", "property": "Bader charges", "method": {"name": "r²SCAN, with Bader's analysis of the density", "program": "our DFT code", "known_error": "In our tests on over 100 crystals, our DFT code's and VASP's mean charges of an element differed by 0.01 e in the median, and by about 0.3 e at most, in perchlorates, where our DFT code's match a calculation with all the electrons."}, "notes": ["A Bader charge is not an oxidation state: in a salt it's usually smaller, and in an alloy it also counts how the atoms share the space.", "Our own script averages the atoms' charges, and gives any maximum of the density on a bond between two like atoms of a non-metal or metalloid to those atoms.", "The values leave out spin–orbit coupling.", "The remaining notes are on the crystal's structure and ground state.", "The gap in r²SCAN is typically 20 to 30% too narrow, by our tests.", "With spin–orbit coupling a gap in r²SCAN is usually too narrow, so it needn't be nearer the real one than the gap without."], "caution": "The crystal's structure or ground state is in some doubt; see the notes after the results.", "values": {"mean_charges_e": {"Sr": 1.56, "Ga": 0.74, "Sb": -0.88, "O": -1.42}, "mean_basin_volumes_Å3": {"Sr": 19.6, "Ga": 17.0, "Sb": 39.6, "O": 18.8}}, "structure": {"cell": {"a": 4.216, "c": 12.336}, "sites": [["Sr", "2b", "1/3", "2/3", 0], ["Ga", "2a", 0, 0, 0.2012], ["Sb", "2b", "1/3", "2/3", 0.2857], ["O", "2a", 0, 0, 0.0501]], "relaxed_in": "r²SCAN", "starting_structure": "a guess, made by putting other elements into another crystal's structure, and relaxing or resizing it with learned potentials"}, "ground_state": {"method": "r²SCAN", "program": "our DFT code", "energy_above_hull_meV_per_atom": 7, "magnetic_order": "none"}, "notes_on_the_results": {"notes": ["The remaining notes are on the crystal's structure and ground state.", "The crystal lies 7 meV per atom above another structure of this formula, one from our own calculations in space group R3m."]}, "run_times": {"this_property": ["Our DFT code, r²SCAN single point with Bader charges (8 atoms, 243 k-points): 11 s on 4 vCPUs (AMD EPYC)."]}}